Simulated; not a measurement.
{"formula": "In2GeS4", "space_group": "Pnma", "property": "elastic stiffness", "method": {"name": "r²SCAN, from the stresses under strains of about 1% with the atoms relaxed, at 0 K", "program": "dft", "known_error": "In our tests of r²SCAN on semiconductors and insulators without moments, the bulk modulus was typically 6% from the measured one (167 crystals), and the shear modulus 4%, mostly too high (57)."}, "notes": ["The constants are the independent ones, in Voigt's notation, with x along a and y in the plane of a and b.", "The first three moduli are a polycrystal's, as Hill's means of Reuss's and Voigt's bounds, and they give the sound speeds and the Debye temperature. The hydrostatic bulk modulus is a single crystal's, in the limit of zero pressure. The minimum conductivity is Cahill's estimate of what vibrations alone would carry in the same solid fully disordered, at high temperature, and isn't the crystal's.", "An elastically stable crystal can still have unstable vibrations."], "values": {"bulk_modulus_GPa": 44.6, "shear_modulus_GPa": 22.2, "young_modulus_GPa": 57.1, "poisson_ratio": 0.29, "elastically_stable": true, "elastic_constants_GPa": {"C11": 53.3, "C12": 26.3, "C13": 31.0, "C22": 103, "C23": 32.6, "C33": 80.9, "C44": 25.9, "C55": 17.8, "C66": 21.9}, "density_g_per_cm3": 4.5, "hydrostatic_bulk_modulus_GPa": 42.8, "bulk_modulus_bounds_GPa": [42.8, 46.3], "shear_modulus_bounds_GPa": [21.5, 22.9], "universal_anisotropy_index": 0.41, "bulk_over_shear_modulus": 2.01, "young_moduli_along_x_y_z_GPa": [39.3, 85.0, 59.5], "linear_compressibilities_along_x_y_z_per_TPa": [13.4, 4.61, 5.39], "longitudinal_sound_speed_km_per_s": 4.06, "transverse_sound_speed_km_per_s": 2.22, "mean_sound_speed_km_per_s": 2.48, "debye_temperature_K": 260, "minimum_lattice_thermal_conductivity_W_per_m_K": 0.59}, "structure": {"cell": {"a": 12.707, "b": 3.891, "c": 12.839}, "sites": [["In", "4c", 0.0711, 0.25, 0.0955], ["In", "4c", 0.1247, 0.25, 0.6371], ["Ge", "4c", 0.3189, 0.25, 0.8662], ["S", "4c", 0.0889, 0.25, 0.4478], ["S", "4c", 0.265, 0.25, 0.1877], ["S", "4c", 0.3803, 0.25, 0.4741], ["S", "4c", 0.4673, 0.25, 0.7421]], "relaxed_in": "r²SCAN", "starting_structure": "a guess, made by putting other elements into another crystal's structure, and relaxing or resizing it with learned potentials"}, "ground_state": {"method": "r²SCAN", "program": "dft", "energy_above_hull_meV_per_atom": 43, "magnetic_order": "none"}, "notes_on_the_results": {"notes": ["The remaining notes are on the crystal's structure and ground state.", "At its size, the gap in r²SCAN is typically 20 to 40% too narrow, by our tests, and can be under half the real one."]}, "run_times": {"this_property": ["r²SCAN relaxation in a fixed cell for the elastic constants, 7 runs (28 atoms, 96 k-points): from 43 s (4 steps) to 2.1 min (5 steps) on 16 vCPUs (AMD EPYC), summing to 11 min.", "r²SCAN single point for the elastic constants (28 atoms, 96 k-points): 19 s on 16 vCPUs (AMD EPYC).", "Together these used 2.9 vCPU-hours."]}}